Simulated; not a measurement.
{"formula": "Y5W2C7", "space_group": "Cmmm", "property": "orbital make-up of the electronic states", "method": {"name": "r²SCAN, with Löwdin's projections of the states", "program": "our DFT code", "known_error": "In our tests on 61 crystals, our DFT code and VASP agreed within 0.05 eV on a centre and 1 point on a share nine times in ten, but another choice of orbitals often changes a share by 10 to 60% of itself, and typically moves a centre by 0.1 eV, or by 0.3 for an early metal's d and 0.7 for a metal's p."}, "notes": ["Our DFT code projects the states on free atoms' orbitals, made orthogonal by Löwdin's method, and our own script averages over energy, so counts and shares are approximate.", "A shell's centre is the mean energy of the middle 80% of its filled states, over all its element's atoms, and its marks are the means around their 10% and 90% points. Its count includes its share of the bonds, so a formally empty shell has one too.", "Energies are from the Fermi level, and states are counted down to −17 eV. A shell may have gaps between its marks, so its centre is a mean and needn't be a level. Weight in a distant band can pull a mark far out, and the centre too.", "Densities of states are of both spins, and are converged to about 5%, except beside narrow peaks and in dips. Those at the Fermi level are averaged over about 0.1 eV, so beside a steep edge they take in its tail.", "The rest of the states lies in shells that aren't named, such as most elements' outer s, or in no orbital, as between the atoms. Most metals' empty p shells aren't projected on, so their neighbours' counts and shares take in part of that weight.", "The d shell of Y is wide enough to take in part of the neighbours' states, so its weight in the filled states and at the Fermi level can be too high.", "These states are calculated without spin–orbit coupling, which would split W 5d."], "structure": {"cell": {"a": 8.063, "b": 14.81, "c": 3.414}, "sites": [["Y", "2a", 0, 0, 0], ["Y", "8q", 0.2019, 0.3709, 0.5], ["W", "4i", 0, 0.2131, 0], ["C", "2b", 0.5, 0, 0], ["C", "4e", 0.25, 0.25, 0], ["C", "4g", 0.333, 0, 0], ["C", "4j", 0, 0.1259, 0.5]], "relaxed_in": "r²SCAN", "starting_structure": "a guess, made by putting other elements into another crystal's structure, and relaxing or resizing it with learned potentials"}, "values": {"filled_shells": {"Y 4d": {"electrons_per_atom": 2.0, "centre_eV": -3.0, "lower_mark_eV": -9.1, "upper_mark_eV": -0.6}, "W 5d": {"electrons_per_atom": 4.6, "centre_eV": -3.03, "lower_mark_eV": -7.5, "upper_mark_eV": -0.7}, "C 2p": {"electrons_per_atom": 3.3, "centre_eV": -3.8, "lower_mark_eV": -7.9, "upper_mark_eV": -1.6}}, "states_at_the_fermi_level_per_eV_per_atom": 0.17, "mean_states_per_eV_per_atom_in_ranges_from_the_fermi_level": {"−1.5 to 0 eV": 0.39, "−0.3 to 0 eV": 0.22, "0 to 0.3 eV": 0.2, "0 to 1.5 eV": 0.26}, "shares_at_the_fermi_level_percent": {"Y 4d": 40, "W 5d": 36, "C 2p": 17, "the rest": 7}, "states_at_the_fermi_level_per_eV_per_atom_of_its_element": {"Y 4d": 0.19, "W 5d": 0.44, "C 2p": 0.057}}, "ground_state": {"method": "r²SCAN", "program": "our DFT code", "energy_above_hull_meV_per_atom": 0, "magnetic_order": "none"}, "notes_on_the_results": {"notes": ["Within 1.5 eV of the Fermi level the density of states, per eV and atom and averaged over about 0.1 eV, is highest (0.78) at −0.85 eV. It stays above half of that from −1.08 to −0.63 eV. Within 1.5 eV of the Fermi level it is lowest (0.17) at +0.05 eV."]}, "run_times": {"this_property": ["Our DFT code, r²SCAN single point with density of states (14 atoms, 250 k-points, 1,900-point k-mesh for the density of states): 28 s on 16 vCPUs (AMD EPYC)."]}}